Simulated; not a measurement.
{"property": "wetting of a surface by a metal: the energies of its first pseudomorphic layers", "metal": "Os", "substrate": "Pt(111)", "series": ["Whole layers on Pt(111), by the metal", "Whole layers of Os, by the substrate"], "slab": "The slab was cut from the bulk crystal, and its lowest 2 atoms are held. Its cell has 8 atoms.", "method": "Plane-wave PAW DFT, with a dipole correction, a 17×17 k-mesh and 0.15 eV of Gaussian smearing, from which the energies are extrapolated to none. r²SCAN+rVV10 (cutoff 570 eV) chose the structures. PBEsol (420 eV), rev-vdW-DF2 (420 eV) and RPBE (420 eV) relaxed those again wherever they give a value, with no wider search. Each of these has its own lattice constant. In the DFT code each final energy had a search for lower electronic states with collinear spins, which doesn't try every magnetic order. There is no spin–orbit, zero-point or thermal term, and no vibrations were calculated. The free atom is in each method's lowest state, which needn't be the real atom's.", "search": "Each layer has one atom in the face's smallest cell. It was relaxed from each deep hollow of the best stack so far. Each method then relaxed the best again from a shifted start with no symmetry, while the other places may be saddles. The buried layer began as the first, with its atom and the substrate's top one swapped. The face's smallest cell allows nothing with a longer period, such as a slightly denser or looser layer, a dislocation, a ripple, or an alloy or antiferromagnetic order within a layer, any of which could lie lower. The clean face is unreconstructed too, which favours wetting where the real one reconstructs.", "definitions": "A layer's energy is the best stack's with it less the best without it, for each atom, over the unstrained bulk metal. If the first is negative, a whole layer is lower than large islands on this bare surface, so the metal wets it in equilibrium. If it's positive, this pseudomorphic layer alone doesn't wet.", "known_errors": "This method missed our own mark against measurements. In r²SCAN+rVV10 the first layer's sign gave the observed growth in 29 of 35 pairs, and wrongly said 'wets' in 1 and 'does not wet' in 5, while guessing that metals alone are wetted gets 29. Most of the latter misses are cobalt's. Real growth needn't be in equilibrium, and no nitride or carbide was among those pairs. On twelve of their own faces, metals' layers, which should be zero, were within 0.04 eV of it (about 1% of their cohesive energies). The smallest cell can hold a layer that isn't stable. Growing a stack layer by layer can miss a lower one. ", "doubts": ["Some of these results are doubtful; see the notes after them."], "layers'_energies_over_the_bulk_metal_eV": {"layer 1": {"r²SCAN+rVV10": 0.97, "PBEsol": 0.92, "rev-vdW-DF2": 0.92, "RPBE": 0.97}, "layer 2": {"r²SCAN+rVV10": -0.24, "PBEsol": -0.24, "rev-vdW-DF2": -0.23, "RPBE": -0.23}, "layer 3": {"r²SCAN+rVV10": -0.02, "PBEsol": -0.01, "rev-vdW-DF2": -0.01, "RPBE": 0.0}}, "agreement_on_the_sign": {"layer 1": "all 4 methods agree", "layer 2": "all 4 methods agree", "layer 3": "too close to tell, as a value is within 0.04 eV of zero"}, "first_layer's_change_of_the_surface_energy_J_per_m2": {"r²SCAN+rVV10": 2.34, "PBEsol": 2.22, "rev-vdW-DF2": 2.19, "RPBE": 2.25}, "first_layer's_binding_against_free_atoms_eV": {"r²SCAN+rVV10": 7.59, "PBEsol": 8.54, "rev-vdW-DF2": 7.79, "RPBE": 6.63}, "first_layer_buried_under_the_substrate's_top_layer_over_lying_on_it_eV": {"r²SCAN+rVV10": -0.68, "PBEsol": -0.68, "rev-vdW-DF2": -0.67, "RPBE": -0.69}, "free_atom's_unpaired_electrons": {"r²SCAN+rVV10": 4.0, "PBEsol": 4.0, "rev-vdW-DF2": 4.0, "RPBE": 4.0}, "bulk_metal_cohesive_energy_eV": {"r²SCAN+rVV10": 8.56, "PBEsol": 9.46, "rev-vdW-DF2": 8.71, "RPBE": 7.59}, "in_r²SCAN+rVV10": {"surface_cell_ang": [[2.776, 0.0], [1.388, 2.404]], "bulk_metal": "hcp, with a = 2.731 Å and c = 4.309 Å", "principal_strains_of_the_layers_percent": {"against its own hcp (0001)": [1.7, 1.7]}, "clean_slab": {"work_function_eV": 5.82}, "with 1 layer": {"neighbours_beneath_from_the_first_layer_up": ["3 Pt at 2.65 Å, and straight above Pt at a depth of 6.69 Å"], "top_layer's_other_places_over_this_one_eV": {"3 Pt at 2.67 Å, and straight above Pt at a depth of 4.44 Å": 0.13}, "bader_charges_from_the_first_layer_up_e": [0.1], "Hirshfeld_moments_from_the_first_layer_up_muB": [0.0], "top_layer's_d_band_centre_within_-10_to_8_eV_of_the_Fermi_level_eV": -1.67, "work_function_eV": 5.71, "atoms_ang": ["Pt 1.388 0.801 2.000", "Pt 2.776 1.603 4.266", "Pt 0.002 0.001 6.521", "Pt 1.393 0.804 8.780", "Pt 2.784 1.607 11.049", "Pt 0.009 0.005 13.326", "Pt 1.398 0.807 15.611", "Pt 2.786 1.609 17.898", "Os 4.174 2.410 20.012"]}, "with 2 layers": {"neighbours_beneath_from_the_first_layer_up": ["3 Pt at 2.71 Å, and straight above Pt at a depth of 6.78 Å", "3 Os at 2.58 Å, and straight above Pt at a depth of 4.21 Å"], "top_layer's_other_places_over_this_one_eV": {"3 Os at 2.59 Å, and straight above Pt at a depth of 6.58 Å": 0.03}, "bader_charges_from_the_first_layer_up_e": [0.22, -0.05], "Hirshfeld_moments_from_the_first_layer_up_muB": [0.0, 0.0], "top_layer's_d_band_centre_within_-10_to_8_eV_of_the_Fermi_level_eV": -1.85, "work_function_eV": 5.37, "atoms_ang": ["Pt 1.388 0.801 2.000", "Pt 2.776 1.603 4.266", "Pt 0.001 0.000 6.521", "Pt 1.391 0.802 8.780", "Pt 2.780 1.603 11.047", "Pt 0.004 0.001 13.320", "Pt 1.393 0.803 15.607", "Pt 2.781 1.605 17.909", "Os 4.169 2.407 20.098", "Os 6.945 4.010 22.121"]}, "with 3 layers": {"neighbours_beneath_from_the_first_layer_up": ["3 Pt at 2.73 Å, and straight above Pt at a depth of 6.79 Å", "3 Os at 2.63 Å, and straight above Pt at a depth of 4.30 Å", "3 Os at 2.60 Å, and straight above Os at a depth of 4.14 Å"], "top_layer's_other_places_over_this_one_eV": {"3 Os at 2.64 Å, and straight above Pt at a depth of 8.72 Å": 0.39}, "bader_charges_from_the_first_layer_up_e": [0.11, 0.14, -0.1], "Hirshfeld_moments_from_the_first_layer_up_muB": [0.0, 0.0, 0.0], "top_layer's_d_band_centre_within_-10_to_8_eV_of_the_Fermi_level_eV": -1.62, "work_function_eV": 5.38, "atoms_ang": ["Pt 1.388 0.801 2.000", "Pt 2.776 1.603 4.266", "Pt 0.000 -0.002 6.521", "Pt 1.387 0.798 8.780", "Pt 2.775 1.598 11.046", "Pt -0.001 -0.006 13.318", "Pt 1.387 0.794 15.602", "Pt 2.775 1.595 17.901", "Os 4.164 2.397 20.111", "Os 6.939 4.000 22.198", "Os 8.327 4.801 24.251"]}, "with the buried layer": {"top_atoms_ang": ["Pt 0.002 0.001 13.339", "Pt 1.387 0.801 15.636", "Os 2.775 1.602 17.757", "Pt 4.164 2.404 19.954"]}}, "notes_on_the_results": {"doubts": ["The clean slab is magnetic in r²SCAN+rVV10, which may be an artefact, and the energies there include whatever of that magnetism the metal quenches."]}, "run_times": ["r²SCAN+rVV10 relaxation of a bulk metal in the DFT code, 2 runs (1 to 2 atoms): 10 to 18 s each on 8 vCPUs (AMD EPYC).", "r²SCAN+rVV10 relaxation of a clean slab (8 atoms): 158 s on 16 vCPUs (AMD EPYC).", "r²SCAN+rVV10 relaxation of whole layers, with the search for lower states, in the DFT code, 8 runs (9 to 11 atoms): 438 to 1,015 s each on 8 vCPUs (AMD EPYC).", "r²SCAN+rVV10 relaxation of whole layers from a shifted start, with no symmetry, in the DFT code, 4 runs (9 to 11 atoms): 113 to 303 s each on 8 vCPUs (AMD EPYC).", "PBEsol relaxation of a bulk metal in the DFT code, 2 runs (1 to 2 atoms): 7 to 9 s each on 8 vCPUs (AMD EPYC).", "PBEsol relaxation of a clean slab (8 atoms): 5 s on 16 vCPUs (AMD EPYC).", "PBEsol relaxation of whole layers, with the search for lower states, in the DFT code, 4 runs (9 to 11 atoms): 135 to 217 s each on 8 vCPUs (AMD EPYC).", "PBEsol relaxation of whole layers from a shifted start, with no symmetry, in the DFT code, 4 runs (9 to 11 atoms): 52 to 161 s each on 8 vCPUs (AMD EPYC).", "rev-vdW-DF2 relaxation of a bulk metal in the DFT code, 2 runs (1 to 2 atoms): 9 to 17 s each on 8 vCPUs (AMD EPYC).", "rev-vdW-DF2 relaxation of a clean slab (8 atoms): 6 s on 16 vCPUs (AMD EPYC).", "rev-vdW-DF2 relaxation of whole layers, with the search for lower states, in the DFT code, 4 runs (9 to 11 atoms): 95 to 236 s each on 8 vCPUs (AMD EPYC).", "rev-vdW-DF2 relaxation of whole layers from a shifted start, with no symmetry, in the DFT code, 4 runs (9 to 11 atoms): 57 to 163 s each on 8 vCPUs (AMD EPYC).", "RPBE relaxation of a bulk metal in the DFT code, 2 runs (1 to 2 atoms): 8 to 9 s each on 8 vCPUs (AMD EPYC).", "RPBE relaxation of a clean slab (8 atoms): 6 s on 16 vCPUs (AMD EPYC).", "RPBE relaxation of whole layers, with the search for lower states, in the DFT code, 4 runs (9 to 11 atoms): 97 to 202 s each on 8 vCPUs (AMD EPYC).", "RPBE relaxation of whole layers from a shifted start, with no symmetry, in the DFT code, 4 runs (9 to 11 atoms): 45 to 165 s each on 8 vCPUs (AMD EPYC).", "r²SCAN+rVV10 single point of a clean slab, with the search for lower states, in the DFT code (8 atoms): 169 s on 16 vCPUs (AMD EPYC).", "r²SCAN+rVV10 states of a free atom in the DFT code (1 atoms): 363 s on 8 vCPUs (AMD EPYC).", "PBEsol single point of a clean slab, with the search for lower states, in the DFT code (8 atoms): 36 s on 16 vCPUs (AMD EPYC).", "PBEsol states of a free atom in the DFT code (1 atoms): 23 s on 8 vCPUs (AMD EPYC).", "rev-vdW-DF2 single point of a clean slab, with the search for lower states, in the DFT code (8 atoms): 40 s on 16 vCPUs (AMD EPYC).", "rev-vdW-DF2 states of a free atom in the DFT code (1 atoms): 43 s on 8 vCPUs (AMD EPYC).", "RPBE single point of a clean slab, with the search for lower states, in the DFT code (8 atoms): 42 s on 16 vCPUs (AMD EPYC).", "RPBE states of a free atom in the DFT code (1 atoms): 55 s on 8 vCPUs (AMD EPYC)."]}